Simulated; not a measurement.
{"formula": "MnFe2Rh3", "space_group": "P4/mmm", "property": "plasma frequency and Fermi velocity", "method": {"name": "r²SCAN", "program": "The DFT code and BoltzTraP2 26.3.1", "known_error": "In our tests on 28 metals, its plasma frequencies missed the measured ones by 13% in the median and were mostly too high, most of all in the magnets Fe and FeSn, at 1.7 and 2.6 times the measured."}, "notes": ["BoltzTraP2 interpolated the bands from 544 irreducible k-points. The sums over the Fermi surface are at 300 K, without spin–orbit coupling. The plasma frequency is Drude's, unscreened. All electrons are taken to have one mean free path λ, which isn't calculated. Correlations that make electrons heavier are left out.", "These are the figures of the magnetic order that is given, and can change much with that order.", "The remaining notes are on the crystal's structure and ground state.", "r²SCAN can give a metal moments that are too large, or that the real one lacks, and can choose the wrong order."], "caution": "The crystal's structure or ground state is in some doubt; see the notes after the results.", "values": {"plasma_frequency_eV": 4.8, "rms_fermi_velocity_1e5_m_per_s": 7.82, "resistivity_times_mean_free_path_1e-16_ohm_m2": 20.0, "lowest_plasma_frequency_eV": 4.61, "highest_plasma_frequency_eV": 4.9, "resistivity_times_mean_free_path_along_best_axis_1e-16_ohm_m2": 19.0, "resistivity_times_mean_free_path_along_worst_axis_1e-16_ohm_m2": 22.3, "spin_polarisation_of_current_percent": 85}, "structure": {"cell": {"a": 3.01, "c": 9.094}, "sites": [["Mn", "1a", 0, 0, 0], ["Fe", "2g", 0, 0, 0.333], ["Rh", "1d", 0.5, 0.5, 0.5], ["Rh", "2h", 0.5, 0.5, 0.1762]], "relaxed_in": "r²SCAN", "starting_structure": "a guess, made by putting other elements into another crystal's structure, and relaxing or resizing it with learned potentials"}, "ground_state": {"method": "r²SCAN", "program": "dft", "energy_above_hull_meV_per_atom": 0, "magnetic_order": "ferromagnetic"}, "notes_on_the_results": {"notes": ["The plasma frequency is 4.90 eV in the ab plane and 4.61 along c, with a root mean square of 4.80.", "The resistivity times λ is 19.0 × 10⁻¹⁶ Ω m² in the ab plane and 22.3 along c, with a harmonic mean of 20.0.", "The mean plasma frequency is 4.62 eV for the majority spin and 1.33 eV for the minority spin, which add in squares. In these sums the two spins have 0.09 and 0.11 states per eV and atom, with root-mean-square velocities of 11.1 and 2.93 × 10⁵ m/s. With one relaxation time, the current's spin polarisation is 85%, in favour of the majority spin.", "The remaining notes are on the crystal's structure and ground state.", "The ground state leaves out spin–orbit coupling, which is strong on Rh, and can change or remove the moments, and with them the order and any gap."]}, "run_times": {"this_property": ["r²SCAN single point with band energies (6 atoms, 1,024 k-points, bands at 98 k-points, spin-polarised): 28 s on 4 vCPUs (AMD EPYC).", "r²SCAN single point with band energies, 4 runs (6 atoms, 1,024 k-points, spin-polarised): from 10 s (bands at 234 k-points) to 18 s (bands at 320 k-points) on 16 vCPUs (AMD EPYC), summing to 61 s.", "BoltzTraP2, band interpolation and Boltzmann transport, 3 runs (6 atoms, 10 bands): from 14 s (98 irreducible k-points) to 24 s (234 irreducible k-points) on 4 vCPUs (Intel Xeon), summing to 59 s.", "Together these used 22 vCPU-minutes."]}}